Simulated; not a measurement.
{"formula": "Y12Ga9Ge11", "space_group": "Amm2", "property": "orbital make-up of the electronic states", "method": {"name": "r²SCAN, with Löwdin's projections of the states", "program": "our DFT code", "known_error": "In our tests on 61 crystals, our DFT code and VASP agreed within 0.05 eV on a centre and 1 point on a share nine times in ten, but another choice of orbitals often changes a share by 10 to 60% of itself, and typically moves a centre by 0.1 eV, or by 0.3 for an early metal's d and 0.7 for a metal's p."}, "notes": ["Our DFT code projects the states on free atoms' orbitals, made orthogonal by Löwdin's method, and our own script averages over energy, so counts and shares are approximate.", "A shell's centre is the mean energy of the middle 80% of its filled states, over all its element's atoms, and its marks are the means around their 10% and 90% points. Its count includes its share of the bonds, so a formally empty shell has one too.", "Energies are from the Fermi level, and states are counted down to −17 eV. A shell may have gaps between its marks, so its centre is a mean and needn't be a level. Weight in a distant band can pull a mark far out, and the centre too.", "Densities of states are of both spins, and are converged to about 5%, except beside narrow peaks and in dips. Those at the Fermi level are averaged over about 0.1 eV, so beside a steep edge they take in its tail.", "The rest of the states lies in shells that aren't named, such as most elements' outer s, or in no orbital, as between the atoms. Most metals' empty p shells aren't projected on, so their neighbours' counts and shares take in part of that weight.", "The d shell of Y is wide enough to take in part of the neighbours' states, so its weight in the filled states and at the Fermi level can be too high."], "values": {"filled_shells": {"Y 4d": {"electrons_per_atom": 2.2, "centre_eV": -2.49, "lower_mark_eV": -7.3, "upper_mark_eV": -0.5}, "Ga 4s": {"electrons_per_atom": 1.1, "centre_eV": -6.49, "lower_mark_eV": -10.1, "upper_mark_eV": -2.6}, "Ga 4p": {"electrons_per_atom": 2.1, "centre_eV": -3.3, "lower_mark_eV": -9.0, "upper_mark_eV": -0.8}, "Ge 4s": {"electrons_per_atom": 1.3, "centre_eV": -8.68, "lower_mark_eV": -11.6, "upper_mark_eV": -4.6}, "Ge 4p": {"electrons_per_atom": 2.8, "centre_eV": -3.09, "lower_mark_eV": -7.3, "upper_mark_eV": -1.1}}, "states_at_the_fermi_level_per_eV_per_atom": 0.28, "mean_states_per_eV_per_atom_in_ranges_from_the_fermi_level": {"−1.5 to 0 eV": 0.4, "−0.3 to 0 eV": 0.32, "0 to 0.3 eV": 0.27, "0 to 1.5 eV": 0.4}, "shares_at_the_fermi_level_percent": {"Y 4d": 55, "Ga 4p": 20, "Ge 4p": 18, "Ga 4s": 2, "Ge 4s": 2, "the rest": 4}, "states_at_the_fermi_level_per_eV_per_atom_of_its_element": {"Y 4d": 0.42, "Ga 4s": 0.02, "Ga 4p": 0.2, "Ge 4s": 0.012, "Ge 4p": 0.14}}, "structure": {"cell": {"a": 18.877, "b": 9.408, "c": 7.51}, "sites": [["Y", "2a", 0, 0, -0.0064], ["Y", "2b", 0.5, 0, 0], ["Y", "4c", 0.2491, 0, 0.6789], ["Y", "8f", 0.1247, 0.1992, 0.3363], ["Y", "8f", 0.3747, 0.1982, 0.3396], ["Ga", "2a", 0, 0, 0.3833], ["Ga", "4c", 0.0966, 0, 0.6524], ["Ga", "4c", 0.1507, 0, 0.0145], ["Ga", "4c", 0.3487, 0, 0.0159], ["Ga", "4c", 0.4005, 0, 0.6637], ["Ge", "2b", 0.5, 0, 0.3893], ["Ge", "4c", 0.2497, 0, 0.2892], ["Ge", "4d", 0, 0.2, 0.629], ["Ge", "4e", 0.5, 0.1979, 0.6345], ["Ge", "8f", 0.2495, 0.1985, 0.0442]], "relaxed_in": "r²SCAN", "starting_structure": "a guess, made by putting other elements into another crystal's structure, and relaxing or resizing it with learned potentials"}, "ground_state": {"method": "r²SCAN", "program": "our DFT code", "energy_above_hull_meV_per_atom": 2, "magnetic_order": "none"}, "notes_on_the_results": {"notes": ["Within 1.5 eV of the Fermi level the density of states, per eV and atom and averaged over about 0.1 eV, is highest (0.68) at the lower end of that range. Within 1.5 eV of the Fermi level it is lowest (0.22) at +0.50 eV."]}, "run_times": {"this_property": ["Our DFT code, r²SCAN single point with density of states (32 atoms, 108 k-points, 484-point k-mesh for the density of states): 3.9 min on 16 vCPUs (AMD EPYC)."]}}